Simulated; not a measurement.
{"material": "amorphous Si₅₈Mg₄₂ oxide", "family": "silicate, aluminate and oxynitride glasses", "design": {"Al": 0, "Mg": 42, "Sr": 0, "La": 0, "Y": 0, "Sc": 0, "Ta": 0, "Ti": 0, "nitrogen": 0}, "nominal_atomic_percent": {"Si": 22.48, "Mg": 16.28, "O": 61.24}, "method": "One small cell of this glass, which a learned potential quenched from the melt. r²SCAN in the DFT code relaxed the atoms without spin, in a cell whose volume the potential had set, and HSE06 was run on the result. A gap lies between a cell's highest filled and lowest empty levels at Γ, so tail and defect states count. The formation energy is from the elements' crystals and O₂ and N₂ molecules, with no correction. The quench is many orders of magnitude faster than any real melt's, and the glass has no hydrogen or pores, so a deposited film may be denser or lighter. This composition may crystallise or unmix when it is really melted.", "check_against_measurements": "None of these values has been checked against measurements.", "atoms_in_the_cell": {"Mg": 13, "O": 49, "Si": 18}, "shows_crystalline_order": false, "formation_energy_ev_per_atom": -2.93, "r2scan_gap_ev": 4.458, "hse06_gap_ev": 5.559, "relaxation": {"converged": true, "steps": 6, "energy_change_ev": -0.058, "largest_force_left_ev_per_angstrom": 0.017}, "structure_from_the_learned_potential": {"cubic_cell_side_angstrom": 10.179, "positions_angstrom": {"Mg": [[9.278, 8.84, 5.051], [3.996, 6.762, 5.374], [0.764, 1.666, 4.181], [1.578, 6.829, 9.881], [2.77, 4.167, 9.945], [9.765, 0.899, 6.903], [6.906, 8.344, 6.88], [1.429, 0.688, 0.08], [4.235, 1.107, 4.062], [4.798, 5.884, 8.469], [7.23, 1.812, 4.436], [0.864, 6.902, 6.665], [1.941, 8.887, 2.148]], "O": [[3.532, 7.233, 9.476], [2.84, 9.478, 3.721], [8.914, 9.097, 7.034], [0.82, 5.005, 9.808], [2.539, 4.473, 1.896], [3.271, 3.167, 6.283], [8.344, 9.209, 2.872], [9.064, 1.443, 3.511], [5.407, 2.676, 4.811], [5.569, 8.828, 0.01], [6.974, 3.262, 0.765], [0.253, 2.489, 5.888], [2.299, 7.97, 5.963], [6.476, 7.104, 8.416], [1.396, 3.057, 8.284], [6.077, 7.743, 2.96], [4.609, 2.855, 1.929], [3.448, 0.211, 5.925], [7.218, 6.846, 0.793], [0.171, 0.144, 8.765], [1.654, 6.995, 1.697], [8.155, 0.947, 1.076], [7.894, 1.659, 6.322], [2.974, 6.153, 3.895], [2.873, 9.486, 0.562], [0.42, 0.038, 1.792], [8.255, 8.709, 9.514], [4.979, 5.187, 6.185], [9.836, 7.003, 5.09], [1.103, 4.87, 6.366], [0.491, 5.23, 3.289], [4.932, 8.194, 6.413], [6.069, 0.276, 3.657], [2.529, 2.108, 3.376], [5.913, 5.131, 2.257], [5.911, 0.223, 7.161], [9.434, 2.813, 9.992], [2.355, 2.343, 0.623], [3.767, 9.662, 8.405], [9.277, 4.132, 7.755], [8.908, 4.558, 5.109], [4.765, 4.539, 10.064], [7.357, 8.609, 5.062], [7.337, 1.606, 8.9], [8.18, 6.129, 3.139], [0.763, 10.066, 5.282], [0.388, 7.617, 8.498], [5.688, 2.898, 7.356], [3.003, 5.057, 8.134]], "Si": [[9.869, 3.937, 6.239], [3.957, 8.765, 9.771], [6.865, 7.878, 9.783], [0.087, 3.819, 9.045], [5.558, 3.971, 1.159], [1.953, 5.781, 2.753], [4.887, 3.575, 6.069], [6.841, 9.038, 3.619], [2.272, 9.381, 5.212], [6.837, 6.447, 2.303], [9.561, 8.906, 8.536], [2.268, 3.998, 7.204], [9.081, 0.381, 2.265], [6.71, 1.65, 7.417], [2.958, 2.87, 2.027], [4.468, 9.619, 6.97], [7.942, 2.185, 0.088], [9.4, 5.791, 4.118]]}}, "structure_relaxed_by_dft": {"cubic_cell_side_angstrom": 10.179, "positions_angstrom": {"Mg": [[9.272, 8.843, 5.053], [3.991, 6.751, 5.382], [0.748, 1.676, 4.166], [1.564, 6.841, 9.904], [2.767, 4.167, 9.938], [9.744, 0.906, 6.903], [6.889, 8.34, 6.861], [1.455, 0.684, 0.088], [4.223, 1.09, 4.052], [4.808, 5.878, 8.493], [7.196, 1.798, 4.411], [0.878, 6.918, 6.67], [1.968, 8.873, 2.169]], "O": [[3.53, 7.22, 9.503], [2.855, 9.497, 3.737], [8.907, 9.112, 7.041], [0.825, 5.013, 9.799], [2.563, 4.491, 1.891], [3.262, 3.174, 6.256], [8.343, 9.209, 2.856], [9.046, 1.44, 3.497], [5.396, 2.666, 4.8], [5.568, 8.808, 0.024], [6.964, 3.248, 0.755], [0.226, 2.495, 5.877], [2.306, 7.997, 5.985], [6.478, 7.119, 8.409], [1.396, 3.056, 8.284], [6.08, 7.738, 2.931], [4.612, 2.859, 1.952], [3.449, 0.233, 5.948], [7.225, 6.817, 0.766], [0.171, 0.149, 8.775], [1.645, 6.997, 1.718], [8.173, 0.932, 1.051], [7.869, 1.635, 6.289], [2.939, 6.157, 3.928], [2.873, 9.47, 0.575], [0.432, 0.034, 1.816], [8.258, 8.72, 9.529], [4.984, 5.177, 6.175], [9.885, 7.026, 5.053], [1.09, 4.874, 6.393], [0.496, 5.195, 3.293], [4.925, 8.203, 6.394], [6.052, 0.251, 3.656], [2.523, 2.117, 3.374], [5.929, 5.119, 2.264], [5.906, 0.211, 7.17], [9.441, 2.834, 10.013], [2.37, 2.346, 0.633], [3.757, 9.638, 8.419], [9.258, 4.102, 7.763], [8.904, 4.598, 5.129], [4.765, 4.536, 10.073], [7.36, 8.579, 5.042], [7.38, 1.61, 8.863], [8.193, 6.152, 3.137], [0.758, 10.08, 5.271], [0.389, 7.638, 8.502], [5.679, 2.899, 7.348], [3.021, 5.05, 8.128]], "Si": [[9.858, 3.946, 6.247], [3.957, 8.749, 9.786], [6.871, 7.881, 9.778], [0.088, 3.828, 9.044], [5.555, 3.964, 1.164], [1.956, 5.778, 2.764], [4.884, 3.571, 6.05], [6.838, 9.023, 3.604], [2.276, 9.408, 5.23], [6.849, 6.443, 2.287], [9.555, 8.917, 8.539], [2.272, 3.998, 7.207], [9.086, 0.375, 2.256], [6.699, 1.645, 7.402], [2.963, 2.887, 2.036], [4.458, 9.62, 6.982], [7.956, 2.182, 0.072], [9.42, 5.797, 4.112]]}}, "run_times": ["a learned potential's quench at 7 K/ps in LAMMPS, 4 melts to a run, 4 runs (400 atoms): 4,034 to 4,148 s each on 4 vCPUs (AMD EPYC).", "a learned potential's quench of 6 small cells in LAMMPS (80 atoms): 253 s on 4 vCPUs (AMD EPYC).", "r²SCAN relaxation, 6 runs (80 atoms): 16 to 46 s each on 16 vCPUs (AMD EPYC, Intel Xeon).", "r²SCAN single point, 6 runs (80 atoms): 5 to 14 s each on 16 vCPUs (AMD EPYC, Intel Xeon).", "HSE06 single point, 6 runs (80 atoms): 12 to 32 s each on 16 vCPUs (AMD EPYC, Intel Xeon)."]}